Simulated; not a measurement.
{"property": "local vibrational modes of a defect", "host": "α-quartz SiO₂", "formula": "SiO2", "defect": "an interstitial H paired with an interstitial O", "symbol": "H_i–O_i", "charge": "+1", "space_group_of_the_host": "P3_221", "series": ["Local modes of an interstitial H paired with another defect, in α-quartz SiO₂", "Local modes of H_i–O_i in α-quartz SiO₂, by charge", "Local modes of H_i–O_i(+1) across hosts"], "method": "Every value is calculated by DFT, and not measured, in the plane-wave PAW program VASP 6.6.1, and is in the meta-GGA r²SCAN unless it's under another method's name. The cell has 72 sites, on the lattice of r²SCAN in our DFT code, with one mean-value k-point, a cutoff of 500 eV and the PAW files H_GW, O_GW_new and Si. Its charge has a uniform background, and its forces no correction for that. Each run began with a rough one in PBEsol, from neutral atoms, whose mismatch in charge can set off a BRMIX warning there. The form and spin that it starts from were the lowest at this charge in HSE06, in a search of many sites, shapes and spins in our DFT code, on an earlier build, in which this charge is stable for some Fermi levels. That leaves out states whose carrier spreads into the host's bands. Such a search misses a lower form in about 4% of cases. r²SCAN relaxed that start, and moved each light atom (H#2 and O#1) by ±0.02 Å along three axes. The other force constants began as the perfect supercell's in r²SCAN, with guessed springs for new bonds. Those that a local mode needs were then calculated, by further moves along it, until at least 95% of it lay along calculated moves. That analysis is by our own code. To compare methods, the screened hybrid HSE06 and the GGAs PBEsol and RPBE were each set to relax the defect in that cell, and to move it there along the highest of those modes, up to three (only the highest of a degenerate set), allowing for a small change in their shape. All keep that one lattice. Each method's own would change its values. A stretch's anharmonic levels solve Schrödinger's equation on r²SCAN's curve along that mode alone. That leaves out its coupling to bends, rotation and the neighbours' own motion, which matters most for H between two atoms or in a strong hydrogen bond. There is no dispersion term, spin–orbit coupling, temperature or zero-point expansion of the lattice.", "lab_check": "For modes of H, r²SCAN passed a check against 43 measured lines, mostly stretches, in Si, Ge, III–V and II–VI compounds and oxides. Taking the anharmonic fundamental where one is given, it was 3.3% off on average and 12% at worst, and its changes between defects in one host were 15% off, with the right sign in all 61 that were over 3%. Ten of those stretches have only a harmonic value, which was 5% too high on average. With the same anharmonic shifts, HSE06 was about 4% off (mostly too high), PBEsol 6% (mostly too low) and RPBE 3%. For modes of heavier atoms, r²SCAN passed a check against 45 measured lines in semiconductors, with none in an oxide. It found no mode for one. Its harmonic values of the rest were 2.0% off on average and 9% at worst, and its changes between defects in one host were 8% off, with the right sign in 269 of the 270 that were over 3%. HSE06 was about 2% off, and PBEsol and RPBE 3 to 4% too low. Over both H and heavier atoms, 45 isotope shifts were 4.6% off. Most of the measured lines were read in abstracts, reviews and tables, and no mode in a gap of the host's bands was among them.", "known_error": "In 95 defects in oxides, nitrides and other crystals with wide gaps, a cell of about twice this size changed local modes by 0.5% on average and 2.6% at most, but for one that relaxed otherwise. A 2×2×2 k-mesh changed those of about 120 defects by 0.2% on average and 3% at most. Harder PAW files at 950 eV changed 115 defects' modes by 0.5% on average and 7% at most. Moving every atom changed three defects' by at most 0.2%. A mode near a band's edge can count as local in one cell and not in another, and one can be missed if it's weakly localised, above all in a gap, or if it lies mostly on a displaced neighbour. Under 1,000 cm⁻¹ HSE06's values, which come from its forces, are now and then rough. ", "definitions": "A local mode here lies outside the perfect crystal's phonon bands (over 1% above their top, or in a gap and 2.5% clear of them), and has at least 30% of its kinetic energy on the light atoms and their neighbours. The defect's other atoms may have modes of their own, which are given apart, and only where they were calculated and lie over 2% above the bands. The point group is that of the atoms within about 3 Å of the defect, to 0.05 Å. Modes that it makes degenerate are given as one, at their mean, since the cell's shape and its k-points can split them, and can lower the point group too. Wavenumbers are harmonic unless they're called anharmonic, and are for each element's commonest isotope. Whether a mode shows in infrared absorption or Raman scattering isn't calculated. A light atom's force constants and own wavenumbers are with every other atom held, along its three principal axes, and aren't lines of a spectrum. Its quartiles are those of the wavenumbers among which its kinetic energy along that axis is shared once all atoms move. Inside the host's bands these are rough, since they rest mostly on the perfect crystal's force constants, and are no sharp lines. A small v is a vacancy.", "structure_in_r²SCAN": {"shape": "One O lies between the sites, with 1 H at 1.00 Å and 1 O at 1.46 Å. One H lies between the sites, with 1 O at 1.00 Å. Those two atoms are 1.00 Å apart.", "point_group": "C1", "atoms_Å": {"O#1": "0.000 0.000 0.000", "H#2": "-0.510 -0.709 0.487", "O#3": "1.297 -0.029 0.668", "O#4": "-1.835 -1.573 0.887"}, "largest_force_left_eV/Å": 0.009}, "electrons_in_r²SCAN": {"net_spin_μB": 0, "least_gap_within_one_spin_at_the_k_point_eV": 4.93, "energies_of_other_net_spins_above_it_unrelaxed_eV": {"2 μB": 4.43}}, "top_of_the_host's_phonon_bands_in_r²SCAN": "1226 cm⁻¹, from the force constants of a perfect cell of 144 sites. Those lack the long-range field of the longest longitudinal optical waves, which may lie higher, or in a gap. Without that field a gap among the optical bands can also close, and a mode in it then isn't listed.", "local_modes": [{"r²SCAN_wavenumber_cm⁻¹": 3143, "degeneracy": 1, "lies": "156% above the host's phonon bands", "motion": "It mainly stretches O#1–H#2.", "shares_of_its_kinetic_energy": {"H#2": 0.93, "O#1": 0.07}, "moves_for_a_longest_of_1": {"O#1": "0.03 0.05 -0.03", "H#2": "-0.44 -0.73 0.52"}, "changes_of_bonds_with_those_moves": {"O#1–H#2": 1.06}, "direction_of_H#2's_move": "58° from the c axis", "isotopes_in_r²SCAN": [{"change": "D in place of H at H#2", "wavenumber_cm⁻¹": 2299, "shift_cm⁻¹": -844.6, "ratio_of_H's_to_D's": 1.367}, {"change": "¹⁸O in place of ¹⁶O at O#1", "wavenumber_cm⁻¹": 3132, "shift_cm⁻¹": -11.6}], "anharmonic_in_r²SCAN": {"fundamental_cm⁻¹": "not given, as the stretch pulls on the neighbours too hard for one coordinate to describe it, which makes its harmonic value rough too", "change_in_O#1–H#2_in_Å_and_energy_in_eV": ["-0.270 2.795", "-0.135 0.457", "0.000 0.000", "0.135 0.223", "0.270 0.640", "0.404 1.049", "0.539 1.396"]}, "by_method_cm⁻¹": {"r²SCAN": 3143, "HSE06": 3221, "PBEsol": 2926, "RPBE": 3092}, "methods'_range_as_%_of_their_mean": 9.5}, {"r²SCAN_wavenumber_cm⁻¹": 1508, "degeneracy": 1, "lies": "23% above the host's phonon bands", "motion": "H#2 moves across its bond to O#1: a bend, or wag.", "shares_of_its_kinetic_energy": {"H#2": 0.93, "O#1": 0.03, "O#3": 0.02}, "moves_for_a_longest_of_1": {"H#2": "-0.85 0.10 -0.51"}, "direction_of_H#2's_move": "59° from the c axis", "isotopes_in_r²SCAN": [{"change": "D in place of H at H#2", "no_value": "It then mixes with other modes, or no longer counts as local."}, {"change": "¹⁸O in place of ¹⁶O at O#1", "wavenumber_cm⁻¹": 1505, "shift_cm⁻¹": -2.8}, {"change": "¹⁸O in place of ¹⁶O at O#3", "wavenumber_cm⁻¹": 1506, "shift_cm⁻¹": -1.7}], "by_method_cm⁻¹": {"r²SCAN": 1508, "HSE06": 1551, "PBEsol": 1480, "RPBE": 1460}, "methods'_range_as_%_of_their_mean": 6.0}, {"r²SCAN_wavenumber_cm⁻¹": 907, "degeneracy": 1, "lies": "in the gap between the host's phonon bands, from 861 to 1062 cm⁻¹, but so near them that the longest longitudinal optical waves, which the cell lacks, may reach it", "motion": "It mainly stretches O#3–O#1.", "shares_of_its_kinetic_energy": {"O#3": 0.52, "O#1": 0.44}, "moves_for_a_longest_of_1": {"O#1": "-0.83 0.03 -0.40", "H#2": "-0.24 -0.15 0.10", "O#3": "0.94 -0.14 0.30"}, "changes_of_bonds_with_those_moves": {"O#1–O#3": 1.9}, "direction_of_O#1's_move": "64° from the c axis", "isotopes_in_r²SCAN": [{"change": "¹⁸O in place of ¹⁶O at O#1", "wavenumber_cm⁻¹": 885, "shift_cm⁻¹": -21.8}, {"change": "¹⁸O in place of ¹⁶O at O#3", "no_value": "It then mixes with other modes, or no longer counts as local."}], "by_method_cm⁻¹": {"r²SCAN": 907, "HSE06": 1016, "PBEsol": 890, "RPBE": 868}, "methods'_range_as_%_of_their_mean": 16.1}], "light_atoms_in_r²SCAN": [{"atom": "H#2", "neighbours_Å": {"O#1": 1.001}, "nearest_N_O_or_F_that_it_faces": "O#4, at 1.63 Å from it and 2.57 Å from O#1, with an angle of 155° at the H", "principal_axes": [{"axis": "-0.44 -0.73 0.52", "force_constant_eV/Å²": 34.2, "own_wavenumber_cm⁻¹": 3037, "quartiles_cm⁻¹": [3140, 3140, 3140]}, {"axis": "-0.84 0.13 -0.53", "force_constant_eV/Å²": 7.88, "own_wavenumber_cm⁻¹": 1459, "quartiles_cm⁻¹": [1510, 1510, 1510]}, {"axis": "-0.32 0.67 0.67", "force_constant_eV/Å²": 1.73, "own_wavenumber_cm⁻¹": 684, "quartiles_cm⁻¹": [680, 680, 700]}], "harmonic_zero_point_energy_saved_by_D_meV": 91}, {"atom": "O#1", "neighbours_Å": {"H#2": 1.001, "O#3": 1.46}, "angle_between_them_°": 103, "principal_axes": [{"axis": "-0.60 -0.69 0.41", "force_constant_eV/Å²": 46.0, "own_wavenumber_cm⁻¹": 885, "quartiles_cm⁻¹": [230, 310, 370]}, {"axis": "-0.74 0.29 -0.61", "force_constant_eV/Å²": 27.7, "own_wavenumber_cm⁻¹": 686, "quartiles_cm⁻¹": [300, 420, 910]}, {"axis": "-0.30 0.67 0.68", "force_constant_eV/Å²": 3.88, "own_wavenumber_cm⁻¹": 257, "quartiles_cm⁻¹": [190, 230, 290]}]}], "bonds_by_method_Å": {"H#2···O#4": {"r²SCAN": 1.631, "HSE06": 1.621, "PBEsol": 1.58, "RPBE": 1.639}, "O#1–H#2": {"r²SCAN": 1.001, "HSE06": 0.996, "PBEsol": 1.022, "RPBE": 1.007}}, "host_crystal": {"primitive_cell_Å": ["4.9192 0.0000 0.0000", "-2.4596 4.2602 0.0000", "0.0000 0.0000 5.4160"], "supercell_matrices": {"72 sites": [[-1, -2, -1], [1, 2, -1], [2, 0, -1]]}}, "run_times": ["r²SCAN relaxation, force constants and local modes, in VASP, in the small cell (74 atoms): 3,028 s on 16 vCPUs (Intel Xeon).", "HSE06 relaxation and displacements, in VASP, in the small cell (74 atoms): 2,050 s on 16 vCPUs (Intel Xeon).", "PBEsol relaxation and displacements, in VASP, in the small cell (74 atoms): 483 s on 16 vCPUs (Intel Xeon).", "RPBE relaxation and displacements, in VASP, in the small cell (74 atoms): 332 s on 16 vCPUs (Intel Xeon).", "r²SCAN single point at another spin, in VASP, in the small cell (74 atoms): 140 s on 16 vCPUs (AMD EPYC)."]}